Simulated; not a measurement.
{"series": "Diffusion of Al as an interstitial along grain boundaries of TaN (WC type)", "what_changes": "the boundary", "about": "These values are gathered from the members' own records, and the series may have further members that aren't given here. A pair of members is compared in the methods that have both. The methods disagree on it if two put it in opposite orders, each by more than any stated margin, and it's otherwise too close to tell if one is within that margin. Signs are counted likewise. A percentage is null where the mean size is within the margin. Agreement between methods doesn't show that they're right.", "quantities": [{"quantity": "migration barrier in the easiest direction, in eV", "methods_and_checks": ["r²SCAN forms and saddles in the DFT code, from a learned potential's search, with the other methods as single points on those structures, scaled to their own lattices. They're at 0 K, with one defect in a small periodic cell. Each migration barrier counts from the lowest state in its own cell, so a boundary that binds the mover can have a higher one than the crystal and still carry more. A migration barrier leaves out the cost of forming the defect. No antisites were sought. Too few measurements could be compared to pass or fail our migration barriers in conducting compounds. The mean error of r²SCAN was 1.56 eV for 3 loosely measured activation energies of guests in films of TiN (205% of their size, with all of ours too high). Such measurements disagree widely, and a film may have open gaps between its grains."], "members": [{"member": "(10-12) twin boundary", "note": "For Al as an interstitial, at the boundary: its lowest form also has Ta of the clean cell over 0.7 Å from any site, as when the guest pushes an atom aside or takes its place.", "r²SCAN": 0.46, "PBEsol": 0.35, "RPBE": 0.38}, {"member": "(10-11) twin boundary", "r²SCAN": 1.07, "PBEsol": 0.95, "RPBE": 0.83}, {"member": "Σ7 (21-30) twin boundary", "note": "For Al as an interstitial, at the boundary: its lowest form also has N of the clean cell over 0.7 Å from any site, as when the guest pushes an atom aside or takes its place. The relaxed hops of its routes don't pass that form, so its barriers assume equilibrium between the forms, and leaving it may take more.", "r²SCAN": 1.75, "PBEsol": 1.64, "RPBE": 1.52}, {"member": "(11-21) twin boundary", "note": "For Al as an interstitial, at the boundary: at its highest point along [1-100] the two sides have sheared by 0.4 Å, which one defect couldn't do to a wide boundary, so that barrier may depend on the cell's width. For Al as an interstitial, at the boundary: its lowest form also has Ta of the clean cell over 0.7 Å from any site, as when the guest pushes an atom aside or takes its place. Its routes don't pass that form, so its barriers assume equilibrium between the forms, and leaving it may take more. For Al as an interstitial, at the boundary: its highest hop along [1-100] moves 4 atoms at once, by 6.8 Å in all, in a cell only 8.2 Å wide, so its barrier may depend on that width.", "r²SCAN": 2.94, "PBEsol": 2.8, "RPBE": 2.56}, {"member": "(11-22) twin boundary", "note": "For Al as an interstitial, at the boundary: its lowest form also has Ta of the clean cell over 0.7 Å from any site, as when the guest pushes an atom aside or takes its place.", "r²SCAN": 0.81, "PBEsol": 0.67, "RPBE": 0.75}], "agreement": {"margin": 0.05, "all methods": {"on_each_member's_sign": {"agree": 5, "disagree": 0}, "on_each_pair's_order": {"agree": 10, "disagree": 0}}, "PBEsol against r²SCAN": {"on_each_member's_sign": {"agree": 5, "disagree": 0}, "on_each_pair's_order": {"agree": 10, "disagree": 0}, "mean_difference": -0.124, "mean_absolute_difference_as_percent_of_the_mean_size": 8.8, "mean_absolute_difference_in_changes_between_members_as_percent_of_their_mean_size": 1.5}, "RPBE against r²SCAN": {"on_each_member's_sign": {"agree": 5, "disagree": 0}, "on_each_pair's_order": {"agree": 10, "disagree": 0}, "mean_difference": -0.198, "mean_absolute_difference_as_percent_of_the_mean_size": 14.1, "mean_absolute_difference_in_changes_between_members_as_percent_of_their_mean_size": 13.6}}}, {"quantity": "segregation energy of the lowest state, in eV (negative where it's bound)", "methods_and_checks": ["r²SCAN forms and saddles in the DFT code, from a learned potential's search, with the other methods as single points on those structures, scaled to their own lattices. They're at 0 K, with one defect in a small periodic cell. Each migration barrier counts from the lowest state in its own cell, so a boundary that binds the mover can have a higher one than the crystal and still carry more. A migration barrier leaves out the cost of forming the defect. No antisites were sought. Too few measurements could be compared to pass or fail our migration barriers in conducting compounds. The mean error of r²SCAN was 1.56 eV for 3 loosely measured activation energies of guests in films of TiN (205% of their size, with all of ours too high). Such measurements disagree widely, and a film may have open gaps between its grains. The perfect crystal's energy, from which a segregation energy counts, is corrected to a cell of 432 sites, by r²SCAN's change there, in every method. "], "members": [{"member": "(10-12) twin boundary", "note": "For Al as an interstitial, at the boundary: its lowest form also has Ta of the clean cell over 0.7 Å from any site, as when the guest pushes an atom aside or takes its place.", "r²SCAN": -6.31, "PBEsol": -6.09, "RPBE": -5.9}, {"member": "(10-11) twin boundary", "r²SCAN": -2.9, "PBEsol": -2.72, "RPBE": -2.76}, {"member": "Σ7 (21-30) twin boundary", "note": "For Al as an interstitial, at the boundary: its lowest form also has N of the clean cell over 0.7 Å from any site, as when the guest pushes an atom aside or takes its place. The relaxed hops of its routes don't pass that form, so its barriers assume equilibrium between the forms, and leaving it may take more.", "r²SCAN": -7.69, "PBEsol": -7.5, "RPBE": -7.25}, {"member": "(11-21) twin boundary", "note": "For Al as an interstitial, at the boundary: at its highest point along [1-100] the two sides have sheared by 0.4 Å, which one defect couldn't do to a wide boundary, so that barrier may depend on the cell's width. For Al as an interstitial, at the boundary: its lowest form also has Ta of the clean cell over 0.7 Å from any site, as when the guest pushes an atom aside or takes its place. Its routes don't pass that form, so its barriers assume equilibrium between the forms, and leaving it may take more. For Al as an interstitial, at the boundary: its highest hop along [1-100] moves 4 atoms at once, by 6.8 Å in all, in a cell only 8.2 Å wide, so its barrier may depend on that width.", "r²SCAN": -5.71, "PBEsol": -5.91, "RPBE": -5.9}, {"member": "(11-22) twin boundary", "note": "For Al as an interstitial, at the boundary: its lowest form also has Ta of the clean cell over 0.7 Å from any site, as when the guest pushes an atom aside or takes its place.", "r²SCAN": -9.44, "PBEsol": -9.3, "RPBE": -8.97}], "agreement": {"margin": 0.05, "all methods": {"on_each_member's_sign": {"agree": 5, "disagree": 0}, "on_each_pair's_order": {"agree": 9, "disagree": 0, "too_close_to_tell": 1}}, "PBEsol against r²SCAN": {"on_each_member's_sign": {"agree": 5, "disagree": 0}, "on_each_pair's_order": {"agree": 10, "disagree": 0}, "mean_difference": 0.106, "mean_absolute_difference_as_percent_of_the_mean_size": 2.9, "mean_absolute_difference_in_changes_between_members_as_percent_of_their_mean_size": 5.9}, "RPBE against r²SCAN": {"on_each_member's_sign": {"agree": 5, "disagree": 0}, "on_each_pair's_order": {"agree": 9, "disagree": 0, "too_close_to_tell": 1}, "mean_difference": 0.254, "mean_absolute_difference_as_percent_of_the_mean_size": 5.1, "mean_absolute_difference_in_changes_between_members_as_percent_of_their_mean_size": 10.8}}}, {"quantity": "migration barrier in the easiest direction less the perfect crystal's, in eV", "methods_and_checks": ["r²SCAN forms and saddles in the DFT code, from a learned potential's search, with the other methods as single points on those structures, scaled to their own lattices. They're at 0 K, with one defect in a small periodic cell. Each migration barrier counts from the lowest state in its own cell, so a boundary that binds the mover can have a higher one than the crystal and still carry more. A migration barrier leaves out the cost of forming the defect. No antisites were sought. Too few measurements could be compared to pass or fail our migration barriers in conducting compounds. The mean error of r²SCAN was 1.56 eV for 3 loosely measured activation energies of guests in films of TiN (205% of their size, with all of ours too high). Such measurements disagree widely, and a film may have open gaps between its grains."], "members": [{"member": "(10-12) twin boundary", "note": "For Al as an interstitial, at the boundary: its lowest form also has Ta of the clean cell over 0.7 Å from any site, as when the guest pushes an atom aside or takes its place.", "r²SCAN": -2.27, "PBEsol": -2.32, "RPBE": -1.88}, {"member": "(10-11) twin boundary", "r²SCAN": -1.66, "PBEsol": -1.72, "RPBE": -1.44}, {"member": "Σ7 (21-30) twin boundary", "note": "For Al as an interstitial, at the boundary: its lowest form also has N of the clean cell over 0.7 Å from any site, as when the guest pushes an atom aside or takes its place. The relaxed hops of its routes don't pass that form, so its barriers assume equilibrium between the forms, and leaving it may take more.", "r²SCAN": -0.97, "PBEsol": -1.03, "RPBE": -0.75}, {"member": "(11-21) twin boundary", "note": "For Al as an interstitial, at the boundary: at its highest point along [1-100] the two sides have sheared by 0.4 Å, which one defect couldn't do to a wide boundary, so that barrier may depend on the cell's width. For Al as an interstitial, at the boundary: its lowest form also has Ta of the clean cell over 0.7 Å from any site, as when the guest pushes an atom aside or takes its place. Its routes don't pass that form, so its barriers assume equilibrium between the forms, and leaving it may take more. For Al as an interstitial, at the boundary: its highest hop along [1-100] moves 4 atoms at once, by 6.8 Å in all, in a cell only 8.2 Å wide, so its barrier may depend on that width.", "r²SCAN": 0.21, "PBEsol": 0.13, "RPBE": 0.3}, {"member": "(11-22) twin boundary", "note": "For Al as an interstitial, at the boundary: its lowest form also has Ta of the clean cell over 0.7 Å from any site, as when the guest pushes an atom aside or takes its place.", "r²SCAN": -1.92, "PBEsol": -2.0, "RPBE": -1.52}], "agreement": {"margin": 0.05, "all methods": {"on_each_member's_sign": {"agree": 5, "disagree": 0}, "on_each_pair's_order": {"agree": 10, "disagree": 0}}, "PBEsol against r²SCAN": {"on_each_member's_sign": {"agree": 5, "disagree": 0}, "on_each_pair's_order": {"agree": 10, "disagree": 0}, "mean_difference": -0.066, "mean_absolute_difference_as_percent_of_the_mean_size": 4.7, "mean_absolute_difference_in_changes_between_members_as_percent_of_their_mean_size": 1.4}, "RPBE against r²SCAN": {"on_each_member's_sign": {"agree": 5, "disagree": 0}, "on_each_pair's_order": {"agree": 10, "disagree": 0}, "mean_difference": 0.264, "mean_absolute_difference_as_percent_of_the_mean_size": 18.8, "mean_absolute_difference_in_changes_between_members_as_percent_of_their_mean_size": 13.4}}}, {"quantity": "activation energy of that mover's dilute flux in the easiest direction less the perfect crystal's, in eV (with the segregation energy counted)", "methods_and_checks": ["r²SCAN forms and saddles in the DFT code, from a learned potential's search, with the other methods as single points on those structures, scaled to their own lattices. They're at 0 K, with one defect in a small periodic cell. Each migration barrier counts from the lowest state in its own cell, so a boundary that binds the mover can have a higher one than the crystal and still carry more. A migration barrier leaves out the cost of forming the defect. No antisites were sought. Too few measurements could be compared to pass or fail our migration barriers in conducting compounds. The mean error of r²SCAN was 1.56 eV for 3 loosely measured activation energies of guests in films of TiN (205% of their size, with all of ours too high). Such measurements disagree widely, and a film may have open gaps between its grains. The perfect crystal's energy, from which a segregation energy counts, is corrected to a cell of 432 sites, by r²SCAN's change there, in every method. "], "members": [{"member": "(10-12) twin boundary", "note": "For Al as an interstitial, at the boundary: its lowest form also has Ta of the clean cell over 0.7 Å from any site, as when the guest pushes an atom aside or takes its place.", "r²SCAN": -8.58, "PBEsol": -8.41, "RPBE": -7.79}, {"member": "(10-11) twin boundary", "r²SCAN": -4.55, "PBEsol": -4.44, "RPBE": -4.2}, {"member": "Σ7 (21-30) twin boundary", "note": "For Al as an interstitial, at the boundary: its lowest form also has N of the clean cell over 0.7 Å from any site, as when the guest pushes an atom aside or takes its place. The relaxed hops of its routes don't pass that form, so its barriers assume equilibrium between the forms, and leaving it may take more.", "r²SCAN": -8.66, "PBEsol": -8.52, "RPBE": -7.99}, {"member": "(11-21) twin boundary", "note": "For Al as an interstitial, at the boundary: at its highest point along [1-100] the two sides have sheared by 0.4 Å, which one defect couldn't do to a wide boundary, so that barrier may depend on the cell's width. For Al as an interstitial, at the boundary: its lowest form also has Ta of the clean cell over 0.7 Å from any site, as when the guest pushes an atom aside or takes its place. Its routes don't pass that form, so its barriers assume equilibrium between the forms, and leaving it may take more. For Al as an interstitial, at the boundary: its highest hop along [1-100] moves 4 atoms at once, by 6.8 Å in all, in a cell only 8.2 Å wide, so its barrier may depend on that width.", "r²SCAN": -5.5, "PBEsol": -5.78, "RPBE": -5.61}, {"member": "(11-22) twin boundary", "note": "For Al as an interstitial, at the boundary: its lowest form also has Ta of the clean cell over 0.7 Å from any site, as when the guest pushes an atom aside or takes its place.", "r²SCAN": -11.36, "PBEsol": -11.3, "RPBE": -10.49}], "agreement": {"margin": 0.05, "all methods": {"on_each_member's_sign": {"agree": 5, "disagree": 0}, "on_each_pair's_order": {"agree": 10, "disagree": 0}}, "PBEsol against r²SCAN": {"on_each_member's_sign": {"agree": 5, "disagree": 0}, "on_each_pair's_order": {"agree": 10, "disagree": 0}, "mean_difference": 0.04, "mean_absolute_difference_as_percent_of_the_mean_size": 2.0, "mean_absolute_difference_in_changes_between_members_as_percent_of_their_mean_size": 5.8}, "RPBE against r²SCAN": {"on_each_member's_sign": {"agree": 5, "disagree": 0}, "on_each_pair's_order": {"agree": 10, "disagree": 0}, "mean_difference": 0.514, "mean_absolute_difference_as_percent_of_the_mean_size": 7.2, "mean_absolute_difference_in_changes_between_members_as_percent_of_their_mean_size": 14.3}}}]}